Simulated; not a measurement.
{"formula": "Zr2MnSi2", "space_group": "C2/m", "property": "plasma frequency and Fermi velocity", "method": {"name": "r²SCAN", "program": "The DFT code and BoltzTraP2 26.3.1", "known_error": "In our tests on 28 metals, its plasma frequencies missed the measured ones by 13% in the median and were mostly too high, most of all in the magnets Fe and FeSn, at 1.7 and 2.6 times the measured."}, "notes": ["BoltzTraP2 interpolated the bands from 3626 irreducible k-points. The sums over the Fermi surface are at 300 K, without spin–orbit coupling. The plasma frequency is Drude's, unscreened. All electrons are taken to have one mean free path λ, which isn't calculated. Correlations that make electrons heavier are left out.", "These are the figures of the magnetic order that is given, and can change much with that order.", "The remaining notes are on the crystal's structure and ground state.", "r²SCAN can give a metal moments that are too large, or that the real one lacks, and can choose the wrong order."], "structure": {"cell": {"a": 10.364, "b": 3.857, "c": 9.598, "beta": 118.75}, "sites": [["Zr", "4i", 0.0073, 0, 0.177], ["Zr", "4i", 0.1925, 0, 0.6063], ["Mn", "4i", 0.2791, 0, 0.1278], ["Si", "4i", 0.3683, 0, 0.9331], ["Si", "4i", 0.4827, 0, 0.6158]], "relaxed_in": "r²SCAN", "starting_structure": "a guess, made by putting other elements into another crystal's structure, and relaxing or resizing it with learned potentials"}, "values": {"plasma_frequency_eV": 1.89, "rms_fermi_velocity_1e5_m_per_s": 2.46, "resistivity_times_mean_free_path_1e-16_ohm_m2": 37.0, "lowest_plasma_frequency_eV": 1.43, "highest_plasma_frequency_eV": 2.2, "resistivity_times_mean_free_path_along_best_axis_1e-16_ohm_m2": 29.5, "resistivity_times_mean_free_path_along_worst_axis_1e-16_ohm_m2": 60.5}, "ground_state": {"method": "r²SCAN", "program": "dft", "energy_above_hull_meV_per_atom": 45, "magnetic_order": "antiferromagnetic"}, "notes_on_the_results": {"notes": ["The plasma frequency is 2.20 eV at 8° from c, 1.96 along b and 1.43 at 8° from the normal to the bc plane, with a root mean square of 1.89. On their own k-mesh, these sums have 0.38 states per eV and atom at the Fermi level.", "The resistivity times λ is 29.5 × 10⁻¹⁶ Ω m² at 9° from c, 32.6 along b and 60.5 at 9° from the normal to the bc plane, with a harmonic mean of 37.0."]}, "run_times": {"this_property": ["r²SCAN single point with band energies, 18 runs (20 atoms, 320 k-points, spin-polarised): from 56 s (bands at 188 k-points) to 2.2 min (bands at 453 k-points) on 16 vCPUs (AMD EPYC), summing to 26 min.", "BoltzTraP2, band interpolation and Boltzmann transport, 4 runs (20 atoms, 16 bands): from 5 s (72 irreducible k-points) to 11 s (1,296 irreducible k-points) on 4 vCPUs (AMD EPYC), summing to 26 s.", "BoltzTraP2, band interpolation and Boltzmann transport (20 atoms, 16 bands, 3,626 irreducible k-points): 32 s on 32 vCPUs (AMD EPYC).", "Together these used 7.1 vCPU-hours."]}}